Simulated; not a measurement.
{"formula": "Fr3Mg2F7", "space_group": "I4/mmm", "property": "orbital make-up of the electronic states", "method": {"name": "r²SCAN, with Löwdin's projections of the states", "program": "our DFT code", "known_error": "In our tests on 61 crystals, our DFT code and VASP agreed within 0.05 eV on a centre and 1 point on a share nine times in ten, but another choice of orbitals often changes a share by 10 to 60% of itself, and typically moves a centre by 0.1 eV, or by 0.3 for an early metal's d and 0.7 for a metal's p."}, "notes": ["Our DFT code projects the states on free atoms' orbitals, made orthogonal by Löwdin's method, and our own script averages over energy, so counts and shares are approximate.", "A shell's centre is the mean energy of the middle 80% of its filled states, over all its element's atoms, and its marks are the means around their 10% and 90% points. Its count includes its share of the bonds, so a formally empty shell has one too.", "What a shell has below the lowest energy that is counted, as in the 2s bands of N, O and F, is left out, so its count can be short.", "Energies are from the valence-band top, and states are counted down to −12 eV. A shell may have gaps between its marks, so its centre is a mean and needn't be a level. Weight in a distant band can pull a mark far out, and the centre too.", "The shares of the highest filled and the lowest empty state are means over any states that are degenerate with them. Those within 0.3 eV can differ, since a flatter band nearby can outweigh that state.", "The values leave out spin–orbit coupling.", "The remaining notes are on the crystal's structure and ground state.", "Nearly all the compounds of Fr from which the hull is built are copies of like elements' compounds, so a missing competing phase is likelier than usual.", "The gap of a halide in r²SCAN is typically 25 to 35% too narrow, by our tests.", "With spin–orbit coupling a gap in r²SCAN is usually too narrow, so it needn't be nearer the real one than the gap without."], "caution": "Some of these results are doubtful; see the notes after them.", "structure": {"cell": {"a": 4.243, "c": 23.793}, "sites": [["Fr", "2a", 0, 0, 0], ["Fr", "4e", 0, 0, 0.1862], ["Mg", "4e", 0, 0, 0.4114], ["F", "2b", 0, 0, 0.5], ["F", "4e", 0, 0, 0.3291], ["F", "8g", 0, 0.5, 0.0908]], "relaxed_in": "r²SCAN", "starting_structure": "a guess, made by putting other elements into another crystal's structure, with its cell estimated from like compounds, by learned potentials and a fit to DFT's volumes"}, "values": {"filled_shells": {"F 2p": {"electrons_per_atom": 5.8, "centre_eV": -1.22, "lower_mark_eV": -3.1, "upper_mark_eV": -0.3}}, "shares_within_0.3_eV_of_the_valence_band_top_percent": {"F 2p": 80, "the rest": 20}, "shares_within_0.3_eV_of_the_conduction_band_bottom_percent": {"F 2p": 2, "the rest": 98}, "shares_of_the_highest_filled_state_percent": {"F 2p": 77, "the rest": 23}, "shares_of_the_lowest_empty_state_percent": {"F 2p": 1, "the rest": 99}}, "ground_state": {"method": "r²SCAN", "program": "our DFT code", "energy_above_hull_meV_per_atom": 48, "magnetic_order": "none"}, "notes_on_the_results": {"notes": ["The rest of the states lies in shells that aren't named, such as most elements' outer s, or in no orbital, as between the atoms. At the conduction-band bottom it is so large that the named shells are a poor description. Most metals' empty p shells aren't projected on, so their neighbours' counts and shares take in part of that weight."]}, "run_times": {"this_property": ["Our DFT code, r²SCAN single point with density of states (12 atoms, 6×6×6 k-mesh, 13×13×13 k-mesh for the density of states): 28 s on 16 vCPUs (Intel Xeon)."]}}